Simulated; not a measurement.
{"formula": "FrCeTe2", "space_group": "R-3m", "property": "band gap", "method": {"name": "HSE06, without phonons or spin–orbit coupling", "program": "dft", "known_error": "We have no test on such magnets, and in our tests on 44 magnetic insulators of 3d metals HSE06 missed the measured gap by 0.7 eV on average."}, "notes": ["Whether the gap is direct is judged in the zone of the magnetic cell, which is twice as large as the crystal's primitive cell and folds its bands.", "Spin–orbit coupling, which is left out, splits a partly filled f shell, and may change this gap markedly.", "The remaining notes are on the crystal's structure and ground state.", "Two compounds that might be among its lowest competing phases, Fr₃Ce₁₁Te₁₈ (structure by analogy, space group C2/m, with 32 atoms in its primitive cell) and FrCe₃Te₅ (structure by analogy, space group Pnma, with 36 atoms in its primitive cell), went uncalculated, so the energy above the hull may be too low.", "Nearly all the compounds of Fr from which the hull is built are copies of like elements' compounds, so a missing competing phase is likelier than usual.", "r²SCAN leaves the 4f electron of trivalent Ce at the Fermi level, which can make an insulator a metal. A partly filled 4f shell has several states in r²SCAN, and a calculation can end in one that is up to 0.1 eV per atom above the lowest.", "r²SCAN+rVV10 can choose the wrong magnetic order, or give one to a crystal that really has none."], "structure": {"cell": {"a": 4.694, "c": 27.074}, "sites": [["Fr", "3a", 0, 0, 0], ["Ce", "3b", 0, 0, 0.5], ["Te", "6c", 0, 0, 0.2308]], "relaxed_in": "r²SCAN+rVV10", "starting_structure": "a guess, made by putting other elements into another crystal's structure, with its cell estimated from like compounds, by learned potentials and a fit to DFT's volumes"}, "values": {"band_gap_eV": 2.22, "gap_type": "indirect", "least_direct_gap_eV": 2.32, "band_gap_with_spin_orbit_eV": null}, "ground_state": {"method": "r²SCAN+rVV10", "program": "dft", "energy_above_hull_meV_per_atom": 0, "band_gap_eV": 1.01, "band_gap_with_spin_orbit_eV": 0.93, "magnetic_order": "antiferromagnetic"}, "notes_on_the_results": {"notes": ["HSE06 with spin–orbit coupling isn't set up here for magnets. The change that the coupling makes in r²SCAN+rVV10 would leave a gap of 2.14 eV, but what it does to this partly filled shell there needn't hold in HSE06."]}, "run_times": {"this_property": ["HSE06 single point with band energies (8 atoms, 25 k-points, bands at 5 k-points, spin-polarised): 5.6 min on 32 vCPUs (Intel Xeon)."]}}